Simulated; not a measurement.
{"series": "Selective deposition: MoO₂Cl₂ [dichlorodioxomolybdenum] on a layer of nPrCOOH [butanoic acid] on each surface", "what_changes": "the surface", "about": "These values are gathered from the members' own records, and the series may have further members that aren't given here. A pair of members is compared in the methods that have both. The methods disagree on it if two put it in opposite orders, each by more than any stated margin, and it's otherwise too close to tell if one is within that margin. Signs are counted likewise. A percentage is null where the mean size is within the margin. Agreement between methods doesn't show that they're right.", "quantities": [{"quantity": "the whole precursor's adsorption energy on the full layer, in eV", "methods_and_checks": ["Plane-wave PAW DFT on slabs in the DFT code. Learned potentials proposed the structures, r²SCAN+rVV10 converged them, and any other method is a single point on those. Energies have no zero-point terms. Each member has the fastest of its searched reactions, by transition-state theory at 250 °C and 10 Pa, so the sort can change along the series. A product can fall back until its by-product leaves, or until a further step uses it up, which is assumed to take a second. An H atom that splits off an arriving molecule on a metal is assumed not to return. The layer is one packing in a small periodic cell, on an ideal slab, and a missing molecule repeats in every cell. A real layer has a range of gaps, and boundaries and dirt, and can spread aside to make room. A co-reactant can also change it, as by hydrolysing a silane's remaining ligands. So these numbers don't say whether a real film grows. No barrier in a layer has been checked against a measurement. Forty cases on layers were searched again, from another seed and with twice the effort. In r²SCAN+rVV10, 76 bound states moved by 0.06 eV on average (5% of the binding), and three were lower by 0.2 to 0.9 eV. 126 reactions' tops moved by 0.15 eV (13% of their mean distance from the gas's level): 12 were lower by 0.2 to 1.3 eV, and 14 higher by 0.2 to 1.0. So the fastest rate at 250 °C moved over a hundredfold on 17 of 75 faces. Both searches share their potentials and their rules for sites, and can miss the same path. These are calculated steps on ideal slabs, and no forecast of whether or where a film grows, even where the methods agree. A rule that we built on such steps called 22 of 50 published cases of selective deposition rightly (44%), where always saying “no selectivity” gets 25."], "members": [{"member": "amorphous Al₂O₃ with 7.2 OH per nm²", "r²SCAN+rVV10": -0.48, "rev-vdW-DF2": -0.41, "optB88-vdW": -0.6, "HSE06-D3(BJ)": -0.54}, {"member": "amorphous SiO₂ with 4.1 OH per nm²", "r²SCAN+rVV10": -0.79, "rev-vdW-DF2": -0.63, "optB88-vdW": -0.9, "HSE06-D3(BJ)": -0.86, "ωB97M-V": -0.86}, {"member": "amorphous Si₃N₄ with 4.3 NH₂ and 4.3 NH per nm²", "r²SCAN+rVV10": -0.97, "rev-vdW-DF2": -0.75, "optB88-vdW": -0.98, "HSE06-D3(BJ)": -1.13}, {"member": "bare Mo(110)", "note": "It binds more strongly beyond a barrier to its entry.", "r²SCAN+rVV10": -1.42, "rev-vdW-DF2": -0.89, "optB88-vdW": -1.16}, {"member": "bare TiN(100)", "note": "It's held by a transfer of charge, with no bond, and so this depends on its coverage.", "r²SCAN+rVV10": -0.79, "rev-vdW-DF2": -0.6, "optB88-vdW": -0.82}], "agreement": {"margin": 0.1, "all methods": {"on_each_member's_sign": {"agree": 5, "disagree": 0}, "on_each_pair's_order": {"agree": 8, "disagree": 0, "too_close_to_tell": 2}}, "rev-vdW-DF2 against r²SCAN+rVV10": {"on_each_member's_sign": {"agree": 5, "disagree": 0}, "on_each_pair's_order": {"agree": 9, "disagree": 0, "too_close_to_tell": 1}, "mean_difference": 0.234, "mean_absolute_difference_as_percent_of_the_mean_size": 26.3, "mean_absolute_difference_in_changes_between_members_as_percent_of_their_mean_size": 47.6}, "optB88-vdW against r²SCAN+rVV10": {"on_each_member's_sign": {"agree": 5, "disagree": 0}, "on_each_pair's_order": {"agree": 8, "disagree": 0, "too_close_to_tell": 2}, "mean_difference": -0.002, "mean_absolute_difference_as_percent_of_the_mean_size": 11.9, "mean_absolute_difference_in_changes_between_members_as_percent_of_their_mean_size": 41.7}, "HSE06-D3(BJ) against r²SCAN+rVV10": {"on_each_member's_sign": {"agree": 3, "disagree": 0}, "on_each_pair's_order": {"agree": 3, "disagree": 0}, "mean_difference": -0.0967, "mean_absolute_difference_as_percent_of_the_mean_size": 12.9, "mean_absolute_difference_in_changes_between_members_as_percent_of_their_mean_size": 20.4}}}, {"quantity": "the energy of the fastest reaction's top on the full layer, from the reactants, in eV"}, {"quantity": "the whole precursor's adsorption energy on the layer with one molecule missing, in eV", "methods_and_checks": ["Plane-wave PAW DFT on slabs in the DFT code. Learned potentials proposed the structures, r²SCAN+rVV10 converged them, and any other method is a single point on those. Energies have no zero-point terms. Each member has the fastest of its searched reactions, by transition-state theory at 250 °C and 10 Pa, so the sort can change along the series. A product can fall back until its by-product leaves, or until a further step uses it up, which is assumed to take a second. An H atom that splits off an arriving molecule on a metal is assumed not to return. The layer is one packing in a small periodic cell, on an ideal slab, and a missing molecule repeats in every cell. A real layer has a range of gaps, and boundaries and dirt, and can spread aside to make room. A co-reactant can also change it, as by hydrolysing a silane's remaining ligands. So these numbers don't say whether a real film grows. No barrier in a layer has been checked against a measurement. Forty cases on layers were searched again, from another seed and with twice the effort. In r²SCAN+rVV10, 76 bound states moved by 0.06 eV on average (5% of the binding), and three were lower by 0.2 to 0.9 eV. 126 reactions' tops moved by 0.15 eV (13% of their mean distance from the gas's level): 12 were lower by 0.2 to 1.3 eV, and 14 higher by 0.2 to 1.0. So the fastest rate at 250 °C moved over a hundredfold on 17 of 75 faces. Both searches share their potentials and their rules for sites, and can miss the same path. These are calculated steps on ideal slabs, and no forecast of whether or where a film grows, even where the methods agree. A rule that we built on such steps called 22 of 50 published cases of selective deposition rightly (44%), where always saying “no selectivity” gets 25."], "members": [{"member": "amorphous Al₂O₃ with 7.2 OH per nm²", "r²SCAN+rVV10": -1.17, "rev-vdW-DF2": -1.02, "optB88-vdW": -1.31, "HSE06-D3(BJ)": -1.3, "ωB97M-V": -1.21}, {"member": "amorphous SiO₂ with 4.1 OH per nm²", "r²SCAN+rVV10": -0.77, "rev-vdW-DF2": -0.64, "optB88-vdW": -0.84, "HSE06-D3(BJ)": -0.8, "ωB97M-V": -0.79}, {"member": "amorphous Si₃N₄ with 4.3 NH₂ and 4.3 NH per nm²", "r²SCAN+rVV10": -0.86, "rev-vdW-DF2": -0.66, "optB88-vdW": -0.88, "HSE06-D3(BJ)": -0.88, "ωB97M-V": -0.88}, {"member": "bare Mo(110)", "r²SCAN+rVV10": -2.78, "rev-vdW-DF2": -2.35, "optB88-vdW": -2.53}, {"member": "bare TiN(100)", "note": "It binds more strongly beyond a barrier to its entry. It's held by a transfer of charge, with no bond, and so this depends on its coverage.", "r²SCAN+rVV10": -0.79, "rev-vdW-DF2": -0.62, "optB88-vdW": -0.82}], "agreement": {"margin": 0.1, "all methods": {"on_each_member's_sign": {"agree": 5, "disagree": 0}, "on_each_pair's_order": {"agree": 7, "disagree": 0, "too_close_to_tell": 3}}, "rev-vdW-DF2 against r²SCAN+rVV10": {"on_each_member's_sign": {"agree": 5, "disagree": 0}, "on_each_pair's_order": {"agree": 7, "disagree": 0, "too_close_to_tell": 3}, "mean_difference": 0.216, "mean_absolute_difference_as_percent_of_the_mean_size": 17.0, "mean_absolute_difference_in_changes_between_members_as_percent_of_their_mean_size": 14.8}, "optB88-vdW against r²SCAN+rVV10": {"on_each_member's_sign": {"agree": 5, "disagree": 0}, "on_each_pair's_order": {"agree": 7, "disagree": 0, "too_close_to_tell": 3}, "mean_difference": -0.002, "mean_absolute_difference_as_percent_of_the_mean_size": 8.0, "mean_absolute_difference_in_changes_between_members_as_percent_of_their_mean_size": 18.9}, "HSE06-D3(BJ) against r²SCAN+rVV10": {"on_each_member's_sign": {"agree": 3, "disagree": 0}, "on_each_pair's_order": {"agree": 2, "disagree": 0, "too_close_to_tell": 1}, "mean_difference": -0.06, "mean_absolute_difference_as_percent_of_the_mean_size": 6.4, "mean_absolute_difference_in_changes_between_members_as_percent_of_their_mean_size": 27.5}, "ωB97M-V against r²SCAN+rVV10": {"on_each_member's_sign": {"agree": 3, "disagree": 0}, "on_each_pair's_order": {"agree": 2, "disagree": 0, "too_close_to_tell": 1}, "mean_difference": -0.0267, "mean_absolute_difference_as_percent_of_the_mean_size": 2.9, "mean_absolute_difference_in_changes_between_members_as_percent_of_their_mean_size": 5.0}}}, {"quantity": "the energy of the fastest reaction's top on the layer with one molecule missing, from the reactants, in eV"}]}